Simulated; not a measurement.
{"step": "SiH3I* → SiH3* + I*", "face": "CsCl-type RuSi(110)", "method": "r²SCAN+rVV10 single points in two plane-wave PAW programs, our DFT code and VASP 6.6.1 (at 600 eV, mostly on its GW or hard potentials, with real-space projectors and from a rough start in RPBE), on a saddle and the minima on its two sides, as rev-vdW-DF2 made them from a learned potential's path. They share the slab of 64 atoms, the k-mesh and the smearing. Both values are without spin, so that they can be compared. rev-vdW-DF2 found no moment at the saddle, though r²SCAN may have a lower, magnetic state. The minima needn't be the lowest states of the reactants and products, and a star marks what is adsorbed. This tests the programs, and says nothing of the functional's own error.", "bonded": {"before": "Si to 2 Ru; H to 1 Ru; I to 2 Ru", "top": "Si to 2 Ru; H to 1 Ru; I to 1 Ru", "after": "Si to 2 Ru; H to 1 Ru; I to 2 Ru"}, "top_above_the_minimum_before_it_eV": {"our DFT code": 0.135, "VASP": 0.129, "difference": "0.006 eV, 4.5% of their mean size"}, "top_above_the_minimum_after_it_eV": {"our DFT code": 0.386, "VASP": 0.385, "difference": "0.001 eV, 0.3% of their mean size"}, "run_times": ["r²SCAN+rVV10 single point on a slab in our DFT code, with a search for lower electronic states, 3 runs (69 atoms): 78 to 81 s each on 16 vCPUs (AMD EPYC)."]}